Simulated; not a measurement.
{"material": "Pm-3m FeNi₃(110) on Fm-3m MgO(100)", "family": "metals on semiconductors and insulators", "design": {"substrate": "MgO", "film": "FeNi3", "fit": 1}, "method": "One abrupt interface between two stoichiometric slabs in vacuum, at 0 K, with the film strained to the substrate. Indices are on the axes of each space group's standard setting. Each crystal was relaxed beforehand in r²SCAN+rVV10 in VASP. The learned potential PET-MAD ranked its faces and endings, and with D3 chose the arrangement, and but for magnetic metals and some other magnets set the film's thinning and inner displacements and each slab's far face, which DFT holds as they are. r²SCAN+rVV10 in our DFT code (PAW, 480 eV, dipole correction) relaxed up to 6 Å on each side of the interface, and the same atoms of each slab alone, for up to three pairs of endings. The values are those of the pair with the highest work of separation less the cost of its two cuts, which is the potential's less what the bare slabs gain in DFT. Band edges are those of the unstrained bulk crystals in HSE06, plus any spin–orbit shift from r²SCAN in VASP, lined up by the atoms' potentials in each slab's middle, and followed to the interface along any field there.", "check_against_measurements": {"summary": "The barriers were compared with published measurements on 249 pairs, whatever face was measured and with a pair's two barriers related by its measured gap, and were 0.45 eV off for electrons and 0.53 for holes (root mean square), with the largest misses on wide gaps. Their differences between two substrates under one metal beat predicting none, though for electrons only narrowly without the gaps of over 5 eV, but those between two metals on one substrate didn't: they were 0.44 eV off against 0.38, though 70% of those measured at 0.2 eV or more had the right sign. The works were compared with those of 62 pairs, mostly from liquid drops on ceramics or glass and then raised by 28% (the median by which the solid metals' calculated surface energies exceed their liquids' measured surface tensions), and were 0.76 J/m² too high on average, most of all on nitrides, SiC and diamond, and their differences were worse than predicting none (1.04 against 0.54 J/m²). The dipole is unchecked. Where two metals' barriers were calculated to differ by 0.65 eV or more, the measured difference was typically a third of that, so a ranking of metals is the calculation's, and may not hold in real contacts. The 25 electron barriers that were calculated at 0.6 eV or less, with 1.5 eV or more for holes, were 0.5 eV too low on average. About a fifth of the library was added after this comparison: most of its magnets, ordered alloys and semimetals, every crystal of over 24 atoms, and those with Pr, Nd or a noble gas. Eleven electron barriers with those metals, seven of them Cr's, were then 0.77 eV off, or 0.43 without Cr on BN, which was 2.2 eV too low. Three more were stopped unfinished.", "properties": {"electron barrier": {"bar": "missed, with an error in a change of substrate of 0.63 eV, against a bar of 0.40 and 1.31 for predicting no change", "least_change_taken_as_resolved": "0.65 eV"}, "hole barrier": {"bar": "missed, with an error in a change of substrate of 0.80 eV, against a bar of 0.40 and 1.71 for predicting no change", "least_change_taken_as_resolved": "0.8 eV"}}, "failed": {"a barrier's change between two metals on one substrate": "an error of 0.44 eV, against a bar of 0.40 and 0.38 for predicting no change", "work of separation": "an error in a change of 1.04 J/m², against a bar of 0.45 and 0.54 for predicting no change"}}, "known_limit": "Against measurements of liquid metals on crystals with a gap, this method's works of separation did worse than predicting no change. They are those of ideal, clean faces, and can be many times the measured ones, above all on diamond, SiC and nitrides. Our DFT code often warns that a k-mesh, which is shifted off Γ, lacks the crystal's symmetry. For 107 bulk crystals with that warning, the HSE06 gaps were within 0.1 eV of VASP's. Its effect on the slabs is untested.", "warnings": ["Nothing tests how far the two crystals would react in time, or whether this interface could be grown. Other faces, endings or oxygen contents can give very different values."], "substrate": {"formula": "MgO", "space_group": "Fm-3m", "lattice_lengths_A": [4.185, 4.185, 4.185], "face": "(100)", "cells_in_the_ending": 1, "outer_planes_before_relaxing": "MgO, MgO at 2.1 Å", "on_the_relaxed_bare_face": "each element's outermost atom lies at a depth of 0.0 Å for O and 0.0 Å for Mg", "hse06_gap_eV": 6.69, "r2scan_rvv10_gap_without_spin_orbit_coupling_eV": 5.78, "spin_orbit_coupling_included": false, "bare_ionisation_energy_eV": 6.3, "bare_electron_affinity_eV": -0.39}, "film": {"formula": "FeNi3", "space_group": "Pm-3m", "lattice_lengths_A": [3.505, 3.505, 3.505], "face": "(110)", "cells_in_the_ending": 1, "outer_planes_before_relaxing": "Ni₂, FeNi at 1.2 Å, Ni₂ at 2.5 Å", "on_the_relaxed_bare_face": "each element's outermost atom lies at a depth of 0.0 Å for Ni and 1.1 Å for Fe", "note": "The lattice lengths are the unstrained crystal's, and the bare levels the strained film's.", "bare_work_function_eV": 4.42}, "fit": "3 cells of FeNi₃(110) on 6 of MgO(100), with [1-11] along [011], in 52.5 Å² and 168 atoms; the film is strained by +3.4% and −2.5% in the plane and −0.5% along its normal", "values": {"electron_barrier_eV": 3.28, "hole_barrier_eV": 3.41, "work_of_separation_J_per_m2": 1.02, "shortest_distance_across_A": 2.15, "interface_dipole_eV": 1.54}, "standard_errors": {}, "definitions": {"electron_barrier_eV": "The substrate's conduction edge less the Fermi level.", "hole_barrier_eV": "The Fermi level less the substrate's valence edge.", "work_of_separation_J_per_m2": "The energy to part the interface into two relaxed slabs, with the film still strained.", "shortest_distance_across_A": "The shortest distance between an atom of the substrate and one of the film.", "interface_dipole_eV": "How far joining raises the film's levels against the substrate's, from where a common vacuum level puts them."}, "search": ["the learned potential PET-MAD, with D3's dispersion, relaxed 32 placings of 2 pairs of endings, and has a work of separation of 1.09 J/m² for this one", "MgO ends, before relaxing and in one cell of its face, in MgO, MgO at 2.1 Å", "FeNi₃ ends, before relaxing and in one cell of its face, in Ni₂, FeNi at 1.2 Å, Ni₂ at 2.5 Å", "the potential has no spin, and was given Cr in place of Fe", "in the search, ferromagnetic FeNi₃ kept its bulk's structure throughout"], "other_endings": ["in the same DFT with FeNi₃ ending in FeNi, Ni₂ at 1.2 Å, FeNi at 2.5 Å, which ranks 0.05 J/m² behind: electron barrier 2.86 eV, hole barrier 3.84 eV, dipole +1.68 eV and work of separation 0.94 J/m², with a bare work function of 4.14 eV for FeNi₃ and Fe–O nearest across (its joined cell's furthest atom, of Ni, moved 0.27 Å)"], "bonding": "shortest distance across 2.15 Å (Ni–O, the film's atom first); contacts within 1.17 times their covalent radii and 0.7 Å of both atoms' shortest: Ni–O 1.9 per nm² at 2.15 Å, Ni–Mg 17.1 per nm² at 2.57–3.03 Å", "structure": {"cell_A": [[5.918, 0.0, 0.0], [0.0, 8.877, 0.0], [0.0, 0.0, 44.8]], "symbols": "Mg O Mg O Mg O Mg O Mg O Mg O Mg O Mg O Mg O Mg O Mg O Mg O Mg O Mg O Mg O Mg O Mg O Mg O Mg O Mg O Mg O Mg O Mg O Mg O Mg O Mg O Mg O Mg O Mg O Mg O Mg O Mg O Mg O Mg O Mg O Mg O Mg O Mg O Mg O Mg O Mg O Mg O Mg O Mg O Mg O Mg O Mg O Mg O Mg O Mg O Mg O Mg O Mg O Mg O Fe Ni Ni Ni Fe Ni Ni Ni Fe Ni Ni Ni Fe Ni Ni Ni Fe Ni Ni Ni Fe Ni Ni Ni Fe Ni Ni Ni Fe Ni Ni Ni Fe Ni Ni Ni Fe Ni Ni Ni Fe Ni Ni Ni Fe Ni Ni Ni Fe Ni Ni Ni Fe Ni Ni Ni Fe Ni Ni Ni", "substrate_atoms": 108, "positions_from_the_learned_potential_A": [[5.92, 8.88, 7.29], [1.48, 1.48, 7.27], [1.48, 1.48, 9.38], [5.92, 8.88, 9.39], [2.96, 2.96, 11.47], [1.48, 1.48, 11.49], [1.48, 1.48, 13.57], [0.0, 2.96, 13.57], [0.0, 0.0, 15.66], [1.48, 1.48, 15.66], [1.48, 1.48, 17.76], [2.96, 0.0, 17.76], [5.92, 8.88, 19.86], [1.48, 1.48, 19.83], [1.46, 1.48, 21.96], [5.91, 8.87, 21.93], [5.91, 8.85, 24.09], [1.46, 1.47, 24.03], [5.92, 2.96, 7.29], [1.48, 4.44, 7.27], [1.48, 4.44, 9.38], [5.92, 2.96, 9.39], [2.96, 5.92, 11.47], [1.48, 4.44, 11.49], [1.48, 4.44, 13.57], [0.0, 5.92, 13.57], [0.0, 2.96, 15.66], [1.48, 4.44, 15.66], [1.48, 4.44, 17.76], [2.96, 2.96, 17.76], [0.0, 2.96, 19.86], [1.48, 4.44, 19.83], [1.49, 4.44, 21.96], [0.01, 2.96, 21.92], [0.02, 2.98, 24.15], [1.5, 4.43, 24.07], [5.92, 5.92, 7.29], [1.48, 7.4, 7.27], [1.48, 7.4, 9.38], [5.92, 5.92, 9.39], [2.96, 8.88, 11.47], [1.48, 7.4, 11.49], [1.48, 7.4, 13.57], [0.0, 8.88, 13.57], [0.0, 5.92, 15.66], [1.48, 7.4, 15.66], [1.48, 7.4, 17.76], [2.96, 5.92, 17.76], [0.0, 5.92, 19.86], [1.48, 7.4, 19.83], [1.49, 7.4, 21.95], [0.0, 5.92, 21.92], [5.9, 5.92, 23.99], [1.49, 7.41, 23.99], [2.96, 8.88, 7.29], [4.44, 1.48, 7.27], [4.44, 1.48, 9.38], [2.96, 8.88, 9.39], [5.92, 2.96, 11.47], [4.44, 1.48, 11.49], [4.44, 1.48, 13.57], [2.96, 2.96, 13.57], [2.96, 0.0, 15.66], [4.44, 1.48, 15.66], [4.44, 1.48, 17.76], [5.92, 8.88, 17.76], [2.96, 0.0, 19.86], [4.44, 1.48, 19.83], [4.45, 1.49, 21.95], [2.97, 0.0, 21.93], [2.97, 0.03, 24.01], [4.43, 1.5, 24.01], [2.96, 2.96, 7.29], [4.44, 4.44, 7.27], [4.44, 4.44, 9.38], [2.96, 2.96, 9.39], [5.92, 5.92, 11.47], [4.44, 4.44, 11.49], [4.44, 4.44, 13.57], [2.96, 5.92, 13.57], [2.96, 2.96, 15.66], [4.44, 4.44, 15.66], [4.44, 4.44, 17.76], [5.92, 2.96, 17.76], [2.96, 2.96, 19.86], [4.44, 4.44, 19.83], [4.44, 4.44, 21.95], [2.95, 2.95, 21.92], [2.98, 2.94, 24.03], [4.45, 4.44, 23.98], [2.96, 5.92, 7.29], [4.44, 7.4, 7.27], [4.44, 7.4, 9.38], [2.96, 5.92, 9.39], [5.92, 8.88, 11.47], [4.44, 7.4, 11.49], [4.44, 7.4, 13.57], [2.96, 8.88, 13.57], [2.96, 5.92, 15.66], [4.44, 7.4, 15.66], [4.44, 7.4, 17.76], [5.92, 5.92, 17.76], [2.96, 5.92, 19.86], [4.44, 7.4, 19.83], [4.43, 7.39, 21.95], [2.96, 5.92, 21.92], [2.94, 5.92, 24.19], [4.45, 7.38, 24.1], [0.52, 3.25, 37.53], [2.49, 1.77, 37.53], [2.49, 3.99, 36.3], [0.52, 5.47, 36.3], [4.47, 4.73, 35.06], [0.52, 3.25, 35.06], [0.52, 5.47, 33.83], [2.49, 3.99, 33.83], [0.52, 3.25, 32.6], [4.47, 4.73, 32.6], [2.49, 3.99, 31.36], [0.52, 5.47, 31.36], [4.47, 4.73, 30.13], [0.52, 3.25, 30.13], [0.52, 5.47, 28.9], [2.49, 3.99, 28.9], [0.52, 3.25, 27.66], [4.47, 4.73, 27.66], [2.49, 3.99, 26.43], [0.52, 5.47, 26.43], [2.49, 6.21, 37.53], [4.47, 4.73, 37.53], [4.47, 6.95, 36.3], [2.49, 8.43, 36.3], [0.52, 7.69, 35.06], [2.49, 6.21, 35.06], [2.49, 8.43, 33.83], [4.47, 6.95, 33.83], [2.49, 6.21, 32.6], [0.52, 7.69, 32.6], [4.47, 6.95, 31.36], [2.49, 8.43, 31.36], [0.52, 7.69, 30.13], [2.49, 6.21, 30.13], [2.49, 8.43, 28.9], [4.47, 6.95, 28.9], [2.49, 6.21, 27.66], [0.52, 7.69, 27.66], [4.47, 6.95, 26.43], [2.49, 8.43, 26.43], [4.47, 0.29, 37.53], [0.52, 7.69, 37.53], [0.52, 1.03, 36.3], [4.47, 2.51, 36.3], [2.49, 1.77, 35.06], [4.47, 0.29, 35.06], [4.47, 2.51, 33.83], [0.52, 1.03, 33.83], [4.47, 0.29, 32.6], [2.49, 1.77, 32.6], [0.52, 1.03, 31.36], [4.47, 2.51, 31.36], [2.49, 1.77, 30.13], [4.47, 0.29, 30.13], [4.47, 2.51, 28.9], [0.52, 1.03, 28.9], [4.47, 0.29, 27.66], [2.49, 1.77, 27.66], [0.52, 1.03, 26.43], [4.47, 2.51, 26.43]], "relaxed_positions_A": [[5.92, 8.88, 7.29], [1.48, 1.48, 7.27], [1.48, 1.48, 9.38], [5.92, 8.88, 9.39], [2.96, 2.96, 11.47], [1.48, 1.48, 11.49], [1.48, 1.48, 13.57], [0.0, 2.96, 13.57], [0.0, 0.0, 15.66], [1.48, 1.48, 15.66], [1.48, 1.48, 17.76], [2.96, 0.0, 17.76], [5.92, 8.88, 19.87], [1.48, 1.48, 19.87], [1.46, 1.48, 21.99], [5.9, 8.88, 21.99], [5.92, 8.84, 24.12], [1.43, 1.47, 24.12], [5.92, 2.96, 7.29], [1.48, 4.44, 7.27], [1.48, 4.44, 9.38], [5.92, 2.96, 9.39], [2.96, 5.92, 11.47], [1.48, 4.44, 11.49], [1.48, 4.44, 13.57], [0.0, 5.92, 13.57], [0.0, 2.96, 15.66], [1.48, 4.44, 15.66], [1.48, 4.44, 17.76], [2.96, 2.96, 17.76], [0.0, 2.96, 19.87], [1.48, 4.44, 19.86], [1.49, 4.44, 21.97], [0.01, 2.96, 21.97], [0.01, 3.0, 24.13], [1.5, 4.44, 24.14], [5.92, 5.92, 7.29], [1.48, 7.4, 7.27], [1.48, 7.4, 9.38], [5.92, 5.92, 9.39], [2.96, 8.88, 11.47], [1.48, 7.4, 11.49], [1.48, 7.4, 13.57], [0.0, 8.88, 13.57], [0.0, 5.92, 15.66], [1.48, 7.4, 15.66], [1.48, 7.4, 17.76], [2.96, 5.92, 17.76], [0.0, 5.92, 19.86], [1.48, 7.4, 19.86], [1.49, 7.4, 21.98], [0.01, 5.92, 21.96], [5.91, 5.92, 24.03], [1.5, 7.4, 24.03], [2.96, 8.88, 7.29], [4.44, 1.48, 7.27], [4.44, 1.48, 9.38], [2.96, 8.88, 9.39], [5.92, 2.96, 11.47], [4.44, 1.48, 11.49], [4.44, 1.48, 13.57], [2.96, 2.96, 13.57], [2.96, 0.0, 15.66], [4.44, 1.48, 15.66], [4.44, 1.48, 17.76], [5.92, 8.88, 17.76], [2.96, 0.01, 19.87], [4.44, 1.48, 19.86], [4.45, 1.49, 21.98], [2.97, 0.01, 21.99], [2.96, 0.03, 24.09], [4.42, 1.52, 24.13], [2.96, 2.96, 7.29], [4.44, 4.44, 7.27], [4.44, 4.44, 9.38], [2.96, 2.96, 9.39], [5.92, 5.92, 11.47], [4.44, 4.44, 11.49], [4.44, 4.44, 13.57], [2.96, 5.92, 13.57], [2.96, 2.96, 15.66], [4.44, 4.44, 15.66], [4.44, 4.44, 17.76], [5.92, 2.96, 17.76], [2.96, 2.96, 19.87], [4.44, 4.44, 19.86], [4.44, 4.44, 21.97], [2.94, 2.95, 21.97], [2.97, 2.96, 24.06], [4.45, 4.45, 23.99], [2.96, 5.92, 7.29], [4.44, 7.4, 7.27], [4.44, 7.4, 9.38], [2.96, 5.92, 9.39], [5.92, 8.88, 11.47], [4.44, 7.4, 11.49], [4.44, 7.4, 13.57], [2.96, 8.88, 13.57], [2.96, 5.92, 15.66], [4.44, 7.4, 15.66], [4.44, 7.4, 17.76], [5.92, 5.92, 17.76], [2.96, 5.92, 19.86], [4.44, 7.4, 19.86], [4.43, 7.39, 21.97], [2.96, 5.92, 21.96], [2.95, 5.91, 24.15], [4.45, 7.38, 24.16], [0.52, 3.25, 37.45], [2.49, 1.77, 37.45], [2.49, 3.99, 36.22], [0.52, 5.47, 36.22], [4.47, 4.73, 34.99], [0.52, 3.25, 34.99], [0.52, 5.47, 33.75], [2.49, 3.99, 33.75], [0.52, 3.25, 32.52], [4.47, 4.73, 32.52], [2.5, 3.99, 31.29], [0.52, 5.46, 31.29], [4.46, 4.72, 30.03], [0.52, 3.25, 30.06], [0.51, 5.47, 28.86], [2.49, 3.99, 28.82], [0.48, 3.21, 27.55], [4.45, 4.71, 27.54], [2.4, 4.01, 26.44], [0.55, 5.46, 26.54], [2.49, 6.21, 37.45], [4.47, 4.73, 37.45], [4.47, 6.95, 36.22], [2.49, 8.43, 36.22], [0.52, 7.69, 34.99], [2.49, 6.21, 34.99], [2.49, 8.43, 33.75], [4.47, 6.95, 33.75], [2.49, 6.21, 32.52], [0.52, 7.69, 32.52], [4.47, 6.94, 31.28], [2.5, 8.43, 31.3], [0.51, 7.69, 30.05], [2.49, 6.2, 30.07], [2.5, 8.42, 28.88], [4.46, 6.95, 28.79], [2.54, 6.22, 27.56], [0.51, 7.68, 27.6], [4.48, 7.02, 26.28], [2.45, 8.39, 26.56], [4.47, 0.29, 37.45], [0.52, 7.69, 37.45], [0.52, 1.03, 36.22], [4.47, 2.51, 36.22], [2.49, 1.77, 34.99], [4.47, 0.29, 34.99], [4.47, 2.51, 33.75], [0.52, 1.03, 33.75], [4.47, 0.29, 32.52], [2.49, 1.77, 32.52], [0.52, 1.03, 31.28], [4.47, 2.51, 31.28], [2.5, 1.77, 30.05], [4.47, 0.29, 30.05], [4.47, 2.5, 28.8], [0.52, 1.03, 28.81], [4.5, 0.28, 27.51], [2.52, 1.78, 27.62], [0.68, 1.1, 26.39], [4.45, 2.36, 26.33]], "largest_force_eV_per_A": 0.077}, "run_times": ["structure search with the learned potential PET-MAD and D3 (168 atoms): 202 s on 16 vCPUs (AMD EPYC).", "r²SCAN+rVV10 potentials and edges of a bulk crystal in our DFT code (2 atoms): 6 s on 16 vCPUs (Intel Xeon).", "HSE06 band edges of a bulk crystal in our DFT code (2 atoms): 4 s on 16 vCPUs (AMD EPYC).", "r²SCAN+rVV10 relaxation of a slab in our DFT code, 6 runs (60 to 168 atoms): 67 to 3,768 s each on 16 vCPUs (AMD EPYC, Intel Xeon).", "r²SCAN+rVV10 single point of a slab in our DFT code, 2 runs (168 atoms): 480 to 754 s each on 60 vCPUs (AMD EPYC).", "r²SCAN+rVV10 single point of a slab in our DFT code, 3 runs (60 to 108 atoms): 60 to 408 s each on 16 vCPUs (AMD EPYC, Intel Xeon)."]}